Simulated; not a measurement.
{"formula": "SrLaIr4Ge4", "space_group": "P4/mmm", "property": "plasma frequency and Fermi velocity", "method": {"name": "r²SCAN", "program": "The DFT code and BoltzTraP2 26.3.1", "known_error": "In our tests on 28 metals, its plasma frequencies missed the measured ones by 13% in the median and were mostly too high, most of all in the magnets Fe and FeSn, at 1.7 and 2.6 times the measured."}, "notes": ["BoltzTraP2 interpolated the bands from 1768 irreducible k-points. The sums over the Fermi surface are at 300 K, without spin–orbit coupling. The plasma frequency is Drude's, unscreened. All electrons are taken to have one mean free path λ, which isn't calculated. Correlations that make electrons heavier are left out."], "structure": {"cell": {"a": 4.201, "c": 10.664}, "sites": [["Sr", "1a", 0, 0, 0], ["La", "1d", 0.5, 0.5, 0.5], ["Ir", "4i", 0, 0.5, 0.2533], ["Ge", "2g", 0, 0, 0.3728], ["Ge", "2h", 0.5, 0.5, 0.1296]], "relaxed_in": "r²SCAN", "starting_structure": "a guess, made by putting other elements into another crystal's structure, and relaxing or resizing it with learned potentials"}, "values": {"plasma_frequency_eV": 3.9, "rms_fermi_velocity_1e5_m_per_s": 5.33, "resistivity_times_mean_free_path_1e-16_ohm_m2": 18.7, "lowest_plasma_frequency_eV": 3.19, "highest_plasma_frequency_eV": 5.02, "resistivity_times_mean_free_path_along_best_axis_1e-16_ohm_m2": 11.3, "resistivity_times_mean_free_path_along_worst_axis_1e-16_ohm_m2": 27.8}, "ground_state": {"method": "r²SCAN", "program": "dft", "energy_above_hull_meV_per_atom": 14, "magnetic_order": "none"}, "notes_on_the_results": {"notes": ["The plasma frequency is 3.19 eV in the ab plane and 5.02 along c, with a root mean square of 3.90. On their own k-mesh, these sums have 0.39 states per eV and atom at the Fermi level.", "The resistivity times λ is 27.8 × 10⁻¹⁶ Ω m² in the ab plane and 11.3 along c, with a harmonic mean of 18.7."]}, "run_times": {"this_property": ["r²SCAN single point with band energies (10 atoms, 256 k-points, bands at 50 k-points): 21 s on 4 vCPUs (AMD EPYC).", "r²SCAN single point with band energies, 9 runs (10 atoms, 256 k-points): from 12 s (bands at 276 k-points) to 25 s (bands at 884 k-points) on 16 vCPUs (AMD EPYC), summing to 3.0 min.", "BoltzTraP2, band interpolation and Boltzmann transport, 5 runs (10 atoms, 6 bands): from 4 s (50 irreducible k-points) to 23 s (1,768 irreducible k-points) on 4 vCPUs (AMD EPYC), summing to 48 s.", "Together these used 53 vCPU-minutes."]}}